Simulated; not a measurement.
{"series": "Local modes of Hf_Al–H_i(0) across hosts", "what_changes": "the host", "about": "These values are gathered from the members' own records, and the series may have further members that aren't given here. A pair of members is compared in the methods that have both. The methods disagree on it if two put it in opposite orders, each by more than any stated margin, and it's otherwise too close to tell if one is within that margin. Signs are counted likewise. A percentage is null where the mean size is within the margin. Agreement between methods doesn't show that they're right.", "quantities": [{"quantity": "the harmonic wavenumber of the highest local vibrational mode of the defect's light atoms and their neighbours, in cm⁻¹", "methods_and_checks": ["Plane-wave PAW DFT in VASP, by finite displacements, in cells of 64 to 224 sites. Each method relaxes the defect itself, on one fixed lattice. A mode counts as local only outside the host's phonon bands, so a defect with none may still vibrate faster than one whose mode lies in a gap between them. Another method's value is for the mode that is highest in r²SCAN, though it may not be that method's own highest. It's r²SCAN's value times their ratio, which may be from a smaller cell or fewer k-points. A small v is a vacancy. For modes of H, r²SCAN passed a check against 43 measured lines, mostly stretches, in Si, Ge, III–V and II–VI compounds and oxides. Taking the anharmonic fundamental where one is given, it was 3.3% off on average and 12% at worst, and its changes between defects in one host were 15% off, with the right sign in all 61 that were over 3%. Ten of those stretches have only a harmonic value, which was 5% too high on average. With the same anharmonic shifts, HSE06 was about 4% off (mostly too high), PBEsol 6% (mostly too low) and RPBE 3%."], "members": [{"member": "rhombohedral LaAlO₃", "note": "In r²SCAN it lies 113% above the host's phonon bands. The light atom with the largest share is H (98%), which is nearest to Hf at 1.89 Å and O at 2.05 Å.", "r²SCAN": 1633.0, "HSE06": 1646.0, "PBEsol": 1595.0, "RPBE": 1604.0}, {"member": "wurtzite AlN", "note": "In r²SCAN it lies 110% above the host's phonon bands. The light atom with the largest share is H (99%), which is nearest to Al at 1.80 Å and Al at 1.80 Å.", "r²SCAN": 1887.0, "HSE06": 1878.0, "PBEsol": 1816.0, "RPBE": 1831.0}, {"member": "α-Al₂O₃", "note": "In r²SCAN it lies 168% above the host's phonon bands. The light atom with the largest share is H (99%), which is nearest to Hf at 1.72 Å and Al at 1.77 Å.", "r²SCAN": 2347.0, "HSE06": 2341.0, "PBEsol": 2303.0, "RPBE": 2330.0}, {"member": "θ-Al₂O₃", "note": "In r²SCAN it lies 78% above the host's phonon bands. The light atom with the largest share is H (97%), which is nearest to Al at 1.79 Å and Al at 1.79 Å.", "r²SCAN": 1697.0, "HSE06": 1677.0, "PBEsol": 1636.0, "RPBE": 1680.0}], "agreement": {"margin": 10.0, "all methods": {"on_each_member's_sign": {"agree": 4, "disagree": 0}, "on_each_pair's_order": {"agree": 6, "disagree": 0}}, "HSE06 against r²SCAN": {"on_each_member's_sign": {"agree": 4, "disagree": 0}, "on_each_pair's_order": {"agree": 6, "disagree": 0}, "mean_difference": -5.5, "mean_absolute_difference_as_percent_of_the_mean_size": 0.6, "mean_absolute_difference_in_changes_between_members_as_percent_of_their_mean_size": 4.4}, "PBEsol against r²SCAN": {"on_each_member's_sign": {"agree": 4, "disagree": 0}, "on_each_pair's_order": {"agree": 6, "disagree": 0}, "mean_difference": -53.5, "mean_absolute_difference_as_percent_of_the_mean_size": 2.8, "mean_absolute_difference_in_changes_between_members_as_percent_of_their_mean_size": 5.0}, "RPBE against r²SCAN": {"on_each_member's_sign": {"agree": 4, "disagree": 0}, "on_each_pair's_order": {"agree": 6, "disagree": 0}, "mean_difference": -29.8, "mean_absolute_difference_as_percent_of_the_mean_size": 1.6, "mean_absolute_difference_in_changes_between_members_as_percent_of_their_mean_size": 5.5}}}]}